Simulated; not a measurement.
{"series": "Diffusion of Ta along grain boundaries of Ru (hcp)", "what_changes": "the boundary", "about": "These values are gathered from the members' own records, and the series may have further members that aren't given here. A pair of members is compared in the methods that have both. The methods disagree on it if two put it in opposite orders, each by more than any stated margin, and it's otherwise too close to tell if one is within that margin. Signs are counted likewise. A percentage is null where the mean size is within the margin. Agreement between methods doesn't show that they're right.", "quantities": [{"quantity": "activation energy in the easiest direction, in eV", "methods_and_checks": ["r²SCAN forms and saddles in the DFT code, from a learned potential's search, with the other methods as single points on those structures, scaled to their own lattices. They're at 0 K, with one defect in a small periodic cell. Each activation energy counts from the lowest state in its own cell, so a boundary that binds the mover can have a higher one than the crystal and still carry more. H, B, C, N and O were made to travel only as interstitials. This sort missed its lab check, of activation energies in metals. Differences between guests in one metal were off by 0.41 eV, or 148% of their measured size. Differences between metals' self-diffusion were off by 0.50 eV, or 54% of their measured size. Most guests' measurements are of the triple product, which includes segregation, and were compared with the route's top over the guest in the perfect crystal. The median of three of our higher-energy boundaries stood for a polycrystal. Each was taken in its easiest direction, though a real polycrystal needs the harder ones too."], "members": [{"member": "Σ13 (31-40)[0001] symmetric tilt boundary", "r²SCAN": 3.21, "PBEsol": 3.5, "RPBE": 3.04}, {"member": "(10-11)[1-210] symmetric tilt boundary", "r²SCAN": 3.88, "PBEsol": 4.1, "RPBE": 3.63}, {"member": "(11-22)[1-100] symmetric tilt boundary", "r²SCAN": 3.71, "PBEsol": 3.91, "RPBE": 3.46}, {"member": "(10-13)[1-210] symmetric tilt boundary", "r²SCAN": 3.45, "PBEsol": 3.67, "RPBE": 3.25}, {"member": "(10-12)[1-210] symmetric tilt boundary", "r²SCAN": 3.93, "PBEsol": 4.16, "RPBE": 3.66}, {"member": "(11-21)[1-100] symmetric tilt boundary", "r²SCAN": 3.27, "PBEsol": 3.47, "RPBE": 3.04}, {"member": "(20-21)[1-210] symmetric tilt boundary", "r²SCAN": 3.4, "PBEsol": 3.57, "RPBE": 3.18}, {"member": "Σ7 (0001) twist boundary", "r²SCAN": 3.4, "PBEsol": 3.64, "RPBE": 3.19}, {"member": "Σ7 (21-30)[0001] symmetric tilt boundary", "note": "For Ta as an interstitial, or on a site beside an interstitial Ru atom, at the boundary: in this narrow cell it can travel through its periodic image, by a closed row of displaced atoms or by leaving a part of itself behind, which is no lone defect's route. Such forms, and the hops whose proposed paths do so, were set aside. For Ta as an interstitial, or on a site beside an interstitial Ru atom, at the boundary: its highest hop along [0001] moves 4 atoms at once, by 7.9 Å in all, in a cell only 8.3 Å wide, so its barrier may depend on that width.", "r²SCAN": 3.42, "PBEsol": 3.65, "RPBE": 3.23}, {"member": "(11-23)[1-100] symmetric tilt boundary", "r²SCAN": 3.08, "PBEsol": 3.32, "RPBE": 2.89}, {"member": "(21-31) twin boundary", "r²SCAN": 3.3, "PBEsol": 3.51, "RPBE": 3.12}, {"member": "(11-24)[1-100] symmetric tilt boundary", "note": "For Ta as an interstitial, or on a site beside an interstitial Ru atom, at the boundary: in this narrow cell it can travel through its periodic image, by a closed row of displaced atoms or by leaving a part of itself behind, which is no lone defect's route. Such forms, and the hops whose proposed paths do so, were set aside. ", "r²SCAN": 2.73, "PBEsol": 2.88, "RPBE": 2.54}], "agreement": {"margin": 0.05, "all methods": {"on_each_member's_sign": {"agree": 12, "disagree": 0}, "on_each_pair's_order": {"agree": 56, "disagree": 0, "too_close_to_tell": 10}}, "PBEsol against r²SCAN": {"on_each_member's_sign": {"agree": 12, "disagree": 0}, "on_each_pair's_order": {"agree": 56, "disagree": 0, "too_close_to_tell": 10}, "mean_difference": 0.217, "mean_absolute_difference_as_percent_of_the_mean_size": 6.4, "mean_absolute_difference_in_changes_between_members_as_percent_of_their_mean_size": 10.6}, "RPBE against r²SCAN": {"on_each_member's_sign": {"agree": 12, "disagree": 0}, "on_each_pair's_order": {"agree": 57, "disagree": 0, "too_close_to_tell": 9}, "mean_difference": -0.212, "mean_absolute_difference_as_percent_of_the_mean_size": 6.3, "mean_absolute_difference_in_changes_between_members_as_percent_of_their_mean_size": 9.7}}}, {"quantity": "segregation energy of the lowest state, in eV (negative where it's bound)", "methods_and_checks": ["r²SCAN forms and saddles in the DFT code, from a learned potential's search, with the other methods as single points on those structures, scaled to their own lattices. They're at 0 K, with one defect in a small periodic cell. Each activation energy counts from the lowest state in its own cell, so a boundary that binds the mover can have a higher one than the crystal and still carry more. H, B, C, N and O were made to travel only as interstitials. This sort missed its lab check, of activation energies in metals. Differences between guests in one metal were off by 0.41 eV, or 148% of their measured size. Differences between metals' self-diffusion were off by 0.50 eV, or 54% of their measured size. Most guests' measurements are of the triple product, which includes segregation, and were compared with the route's top over the guest in the perfect crystal. The median of three of our higher-energy boundaries stood for a polycrystal. Each was taken in its easiest direction, though a real polycrystal needs the harder ones too."], "members": [{"member": "Σ13 (31-40)[0001] symmetric tilt boundary", "r²SCAN": -0.89, "PBEsol": -1.0, "RPBE": -0.85}, {"member": "(10-11)[1-210] symmetric tilt boundary", "r²SCAN": -0.37, "PBEsol": -0.4, "RPBE": -0.35}, {"member": "(11-22)[1-100] symmetric tilt boundary", "r²SCAN": -0.34, "PBEsol": -0.37, "RPBE": -0.32}, {"member": "(10-13)[1-210] symmetric tilt boundary", "r²SCAN": -0.58, "PBEsol": -0.61, "RPBE": -0.54}, {"member": "(10-12)[1-210] symmetric tilt boundary", "r²SCAN": -0.51, "PBEsol": -0.56, "RPBE": -0.48}, {"member": "(11-21)[1-100] symmetric tilt boundary", "r²SCAN": -0.34, "PBEsol": -0.34, "RPBE": -0.3}, {"member": "(20-21)[1-210] symmetric tilt boundary", "r²SCAN": -0.53, "PBEsol": -0.57, "RPBE": -0.51}, {"member": "Σ7 (0001) twist boundary", "r²SCAN": -0.34, "PBEsol": -0.35, "RPBE": -0.31}, {"member": "Σ7 (21-30)[0001] symmetric tilt boundary", "note": "For Ta as an interstitial, or on a site beside an interstitial Ru atom, at the boundary: in this narrow cell it can travel through its periodic image, by a closed row of displaced atoms or by leaving a part of itself behind, which is no lone defect's route. Such forms, and the hops whose proposed paths do so, were set aside. For Ta as an interstitial, or on a site beside an interstitial Ru atom, at the boundary: its highest hop along [0001] moves 4 atoms at once, by 7.9 Å in all, in a cell only 8.3 Å wide, so its barrier may depend on that width.", "r²SCAN": -1.02, "PBEsol": -1.14, "RPBE": -0.97}, {"member": "(11-23)[1-100] symmetric tilt boundary", "r²SCAN": -0.84, "PBEsol": -0.92, "RPBE": -0.8}, {"member": "(21-31) twin boundary", "r²SCAN": -0.58, "PBEsol": -0.64, "RPBE": -0.54}, {"member": "(11-24)[1-100] symmetric tilt boundary", "note": "For Ta as an interstitial, or on a site beside an interstitial Ru atom, at the boundary: in this narrow cell it can travel through its periodic image, by a closed row of displaced atoms or by leaving a part of itself behind, which is no lone defect's route. Such forms, and the hops whose proposed paths do so, were set aside. ", "r²SCAN": -0.42, "PBEsol": -0.52, "RPBE": -0.42}], "agreement": {"margin": 0.05, "all methods": {"on_each_member's_sign": {"agree": 12, "disagree": 0}, "on_each_pair's_order": {"agree": 51, "disagree": 0, "too_close_to_tell": 15}}, "PBEsol against r²SCAN": {"on_each_member's_sign": {"agree": 12, "disagree": 0}, "on_each_pair's_order": {"agree": 51, "disagree": 0, "too_close_to_tell": 15}, "mean_difference": -0.055, "mean_absolute_difference_as_percent_of_the_mean_size": 9.8, "mean_absolute_difference_in_changes_between_members_as_percent_of_their_mean_size": 17.5}, "RPBE against r²SCAN": {"on_each_member's_sign": {"agree": 12, "disagree": 0}, "on_each_pair's_order": {"agree": 54, "disagree": 0, "too_close_to_tell": 12}, "mean_difference": 0.0308, "mean_absolute_difference_as_percent_of_the_mean_size": 5.5, "mean_absolute_difference_in_changes_between_members_as_percent_of_their_mean_size": 5.8}}}, {"quantity": "activation energy in the easiest direction less the perfect crystal's, in eV", "methods_and_checks": ["r²SCAN forms and saddles in the DFT code, from a learned potential's search, with the other methods as single points on those structures, scaled to their own lattices. They're at 0 K, with one defect in a small periodic cell. Each activation energy counts from the lowest state in its own cell, so a boundary that binds the mover can have a higher one than the crystal and still carry more. H, B, C, N and O were made to travel only as interstitials. This sort missed its lab check, of activation energies in metals. Differences between guests in one metal were off by 0.41 eV, or 148% of their measured size. Differences between metals' self-diffusion were off by 0.50 eV, or 54% of their measured size. Most guests' measurements are of the triple product, which includes segregation, and were compared with the route's top over the guest in the perfect crystal. The median of three of our higher-energy boundaries stood for a polycrystal. Each was taken in its easiest direction, though a real polycrystal needs the harder ones too."], "members": [{"member": "Σ13 (31-40)[0001] symmetric tilt boundary", "r²SCAN": -1.89, "PBEsol": -1.86, "RPBE": -1.7}, {"member": "(10-11)[1-210] symmetric tilt boundary", "r²SCAN": -1.22, "PBEsol": -1.26, "RPBE": -1.12}, {"member": "(11-22)[1-100] symmetric tilt boundary", "r²SCAN": -1.39, "PBEsol": -1.45, "RPBE": -1.29}, {"member": "(10-13)[1-210] symmetric tilt boundary", "r²SCAN": -1.64, "PBEsol": -1.69, "RPBE": -1.5}, {"member": "(10-12)[1-210] symmetric tilt boundary", "r²SCAN": -1.16, "PBEsol": -1.2, "RPBE": -1.08}, {"member": "(11-21)[1-100] symmetric tilt boundary", "r²SCAN": -1.82, "PBEsol": -1.89, "RPBE": -1.7}, {"member": "(20-21)[1-210] symmetric tilt boundary", "r²SCAN": -1.69, "PBEsol": -1.79, "RPBE": -1.56}, {"member": "Σ7 (0001) twist boundary", "r²SCAN": -1.69, "PBEsol": -1.72, "RPBE": -1.55}, {"member": "Σ7 (21-30)[0001] symmetric tilt boundary", "note": "For Ta as an interstitial, or on a site beside an interstitial Ru atom, at the boundary: in this narrow cell it can travel through its periodic image, by a closed row of displaced atoms or by leaving a part of itself behind, which is no lone defect's route. Such forms, and the hops whose proposed paths do so, were set aside. For Ta as an interstitial, or on a site beside an interstitial Ru atom, at the boundary: its highest hop along [0001] moves 4 atoms at once, by 7.9 Å in all, in a cell only 8.3 Å wide, so its barrier may depend on that width.", "r²SCAN": -1.68, "PBEsol": -1.71, "RPBE": -1.51}, {"member": "(11-23)[1-100] symmetric tilt boundary", "r²SCAN": -2.02, "PBEsol": -2.04, "RPBE": -1.85}, {"member": "(21-31) twin boundary", "r²SCAN": -1.8, "PBEsol": -1.85, "RPBE": -1.63}, {"member": "(11-24)[1-100] symmetric tilt boundary", "note": "For Ta as an interstitial, or on a site beside an interstitial Ru atom, at the boundary: in this narrow cell it can travel through its periodic image, by a closed row of displaced atoms or by leaving a part of itself behind, which is no lone defect's route. Such forms, and the hops whose proposed paths do so, were set aside. ", "r²SCAN": -2.37, "PBEsol": -2.48, "RPBE": -2.21}], "agreement": {"margin": 0.05, "all methods": {"on_each_member's_sign": {"agree": 12, "disagree": 0}, "on_each_pair's_order": {"agree": 56, "disagree": 0, "too_close_to_tell": 10}}, "PBEsol against r²SCAN": {"on_each_member's_sign": {"agree": 12, "disagree": 0}, "on_each_pair's_order": {"agree": 57, "disagree": 0, "too_close_to_tell": 9}, "mean_difference": -0.0475, "mean_absolute_difference_as_percent_of_the_mean_size": 3.1, "mean_absolute_difference_in_changes_between_members_as_percent_of_their_mean_size": 10.8}, "RPBE against r²SCAN": {"on_each_member's_sign": {"agree": 12, "disagree": 0}, "on_each_pair's_order": {"agree": 57, "disagree": 0, "too_close_to_tell": 9}, "mean_difference": 0.139, "mean_absolute_difference_as_percent_of_the_mean_size": 8.2, "mean_absolute_difference_in_changes_between_members_as_percent_of_their_mean_size": 10.6}}}, {"quantity": "activation energy of that mover's dilute flux in the easiest direction less the perfect crystal's, in eV (with the segregation energy counted)", "methods_and_checks": ["r²SCAN forms and saddles in the DFT code, from a learned potential's search, with the other methods as single points on those structures, scaled to their own lattices. They're at 0 K, with one defect in a small periodic cell. Each activation energy counts from the lowest state in its own cell, so a boundary that binds the mover can have a higher one than the crystal and still carry more. H, B, C, N and O were made to travel only as interstitials. This sort missed its lab check, of activation energies in metals. Differences between guests in one metal were off by 0.41 eV, or 148% of their measured size. Differences between metals' self-diffusion were off by 0.50 eV, or 54% of their measured size. Most guests' measurements are of the triple product, which includes segregation, and were compared with the route's top over the guest in the perfect crystal. The median of three of our higher-energy boundaries stood for a polycrystal. Each was taken in its easiest direction, though a real polycrystal needs the harder ones too."], "members": [{"member": "Σ13 (31-40)[0001] symmetric tilt boundary", "r²SCAN": -2.78, "PBEsol": -2.87, "RPBE": -2.55}, {"member": "(10-11)[1-210] symmetric tilt boundary", "r²SCAN": -1.58, "PBEsol": -1.66, "RPBE": -1.47}, {"member": "(11-22)[1-100] symmetric tilt boundary", "r²SCAN": -1.73, "PBEsol": -1.82, "RPBE": -1.61}, {"member": "(10-13)[1-210] symmetric tilt boundary", "r²SCAN": -2.22, "PBEsol": -2.29, "RPBE": -2.04}, {"member": "(10-12)[1-210] symmetric tilt boundary", "r²SCAN": -1.67, "PBEsol": -1.76, "RPBE": -1.56}, {"member": "(11-21)[1-100] symmetric tilt boundary", "r²SCAN": -2.16, "PBEsol": -2.23, "RPBE": -2.01}, {"member": "(20-21)[1-210] symmetric tilt boundary", "r²SCAN": -2.23, "PBEsol": -2.36, "RPBE": -2.07}, {"member": "Σ7 (0001) twist boundary", "r²SCAN": -2.03, "PBEsol": -2.07, "RPBE": -1.86}, {"member": "Σ7 (21-30)[0001] symmetric tilt boundary", "note": "For Ta as an interstitial, or on a site beside an interstitial Ru atom, at the boundary: in this narrow cell it can travel through its periodic image, by a closed row of displaced atoms or by leaving a part of itself behind, which is no lone defect's route. Such forms, and the hops whose proposed paths do so, were set aside. For Ta as an interstitial, or on a site beside an interstitial Ru atom, at the boundary: its highest hop along [0001] moves 4 atoms at once, by 7.9 Å in all, in a cell only 8.3 Å wide, so its barrier may depend on that width.", "r²SCAN": -2.7, "PBEsol": -2.85, "RPBE": -2.48}, {"member": "(11-23)[1-100] symmetric tilt boundary", "r²SCAN": -2.86, "PBEsol": -2.96, "RPBE": -2.65}, {"member": "(21-31) twin boundary", "r²SCAN": -2.38, "PBEsol": -2.49, "RPBE": -2.17}, {"member": "(11-24)[1-100] symmetric tilt boundary", "note": "For Ta as an interstitial, or on a site beside an interstitial Ru atom, at the boundary: in this narrow cell it can travel through its periodic image, by a closed row of displaced atoms or by leaving a part of itself behind, which is no lone defect's route. Such forms, and the hops whose proposed paths do so, were set aside. ", "r²SCAN": -2.79, "PBEsol": -3.0, "RPBE": -2.63}], "agreement": {"margin": 0.05, "all methods": {"on_each_member's_sign": {"agree": 12, "disagree": 0}, "on_each_pair's_order": {"agree": 60, "disagree": 0, "too_close_to_tell": 6}}, "PBEsol against r²SCAN": {"on_each_member's_sign": {"agree": 12, "disagree": 0}, "on_each_pair's_order": {"agree": 62, "disagree": 0, "too_close_to_tell": 4}, "mean_difference": -0.103, "mean_absolute_difference_as_percent_of_the_mean_size": 4.5, "mean_absolute_difference_in_changes_between_members_as_percent_of_their_mean_size": 9.0}, "RPBE against r²SCAN": {"on_each_member's_sign": {"agree": 12, "disagree": 0}, "on_each_pair's_order": {"agree": 61, "disagree": 0, "too_close_to_tell": 5}, "mean_difference": 0.169, "mean_absolute_difference_as_percent_of_the_mean_size": 7.5, "mean_absolute_difference_in_changes_between_members_as_percent_of_their_mean_size": 9.3}}}]}